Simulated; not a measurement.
{"title": "Diffusion of Ag through NbSi₂, as an interstitial", "series": ["Ag in silicides, between the sites", "Guests in NbSi₂, between the sites"], "method": "Plane-wave PAW DFT in our DFT code, in a neutral periodic cell of the ideal crystal, of fixed size, at 0 K, with no zero-point energy or spin–orbit coupling. The learned potential PET-OMat-S 1.0 proposed starting structures, and gives none of the values. r²SCAN relaxed them with quicker settings: a 2×2×2 k-mesh, a smearing of 0.2 eV, coarser grids, larger cores for a host's late metals, and plane waves that fade out around 390 eV. r²SCAN's energies are single points at those structures, on a 5×5×5 mesh (interpolated from a coarser one) with that cutoff at 450 eV and a search for lower electronic and magnetic states, and are extrapolated from a smearing of 0.1 eV to none. PBEsol, RPBE and optB86b-vdW gave single points on the coarse mesh, with spin only where r²SCAN has moments and with those structures stretched to each one's own lattice, and take r²SCAN's correction for the mesh.", "search": "The potential found 17 forms and tried 71 paths between them. r²SCAN then made 19 relaxations, screened the saddles that could matter by single points, and made 15 climbing-image elastic bands, from bent starts. No saddle's vibrations were calculated. The search lets the guest push out a host atom that stays near, but adds no other defect to the ideal crystal. This is diffusion through the perfect lattice, while in a real film grain boundaries are often much faster.", "definitions": "The migration barrier is the highest saddle of the lowest path found on which the guest can travel without end, over the defect's lowest form. The highest saddle over the guest's own element is the solution energy plus the barrier. The guest comes from face-centred cubic Ag. A relaxation volume is by how much the defect would swell the crystal at a fixed shape (which the bulk modulus also assumes), and directions are on the conventional cell's three axes.", "known_errors": "Interstitials' barriers in compounds haven't been checked against measurements. In tests, a final mesh 1.6 times as dense moved 9 barriers by 0.01 eV on average (0.4% of their size, and 0.03 eV at most), and 21 vacancies' formation energies by 0.03 eV on average (1.4% of their size, and 0.13 eV at most). Cells of twice the size moved 14 barriers by 0.09 eV on average (3.0% of their size, and 0.39 eV at most), and 12 vacancies' formation energies by 0.07 eV on average (2.3% of their size, and 0.29 eV at most). VASP in our DFT code's place moved 7 barriers by 0.01 eV on average (0.3% of their size, and 0.02 eV at most), and 4 vacancies' formation energies by 0.01 eV on average (0.3% of their size, and 0.02 eV at most). The search can miss a lower path or form. Of 53 routes that a test searched again, twice as hard and with other potentials, 4 ended with a saddle or a resting form over 0.1 eV lower, and 2 with one that much higher, by up to 23% of the barrier. ", "host": {"name": "NbSi₂", "structure": "CrSi₂ type", "space_group": "P6_222 (180)", "r²SCAN lattice constants, Å": [4.795, 4.795, 6.582], "r²SCAN bulk modulus, GPa": 185, "supercell": "162 sites, at least 13.16 Å from their images", "formation energy, eV per atom": {"r²SCAN": -0.54, "PBEsol": -0.66, "RPBE": -0.53, "optB86b-vdW": -0.53}, "r²SCAN mean Bader charges, e": {"Nb": 0.9, "Si": -0.45}, "r²SCAN chemical potentials, in eV from the pure elements'": {"Nb-rich": {"Nb": 0.0, "Si": -0.8}, "Si-rich": {"Nb": -1.61, "Si": 0.0}}}, "values": {"migration barrier, eV": {"r²SCAN": 0.73, "PBEsol": 0.76, "RPBE": 0.62, "optB86b-vdW": 0.73}, "solution energy, eV": {"r²SCAN": 4.96, "PBEsol": 4.84, "RPBE": 4.89, "optB86b-vdW": 4.74}, "highest saddle over the guest's own element, eV": {"r²SCAN": 5.69, "PBEsol": 5.6, "RPBE": 5.51, "optB86b-vdW": 5.47}, "directions": "That barrier is for travel in all three dimensions.", "agreement": "r²SCAN, PBEsol, RPBE and optB86b-vdW put the migration barrier from 0.62 to 0.76 eV, a spread of 19% of r²SCAN's value."}, "rates": {"about": "Each is log₁₀ of a rate in s⁻¹, as ν exp(−E/kT) with that functional's energy. ν is 2.1 THz, the frequency in a sine-shaped well of the limiting hop's r²SCAN height, length and mass. That leaves out the entropy and the number of equivalent hops, which can add two or more decades, and an error of 0.1 eV is 0.75 decades at 400 °C.", "one interstitial's passages over the highest saddle": {"100 °C": {"r²SCAN": 2.4, "PBEsol": 2.1, "RPBE": 4.0, "optB86b-vdW": 2.5}, "400 °C": {"r²SCAN": 6.8, "PBEsol": 6.7, "RPBE": 7.7, "optB86b-vdW": 6.9}, "800 °C": {"r²SCAN": 8.9, "PBEsol": 8.8, "RPBE": 9.4, "optB86b-vdW": 8.9}}}, "the lowest form, in r²SCAN": {"form": "The guest lies off the sites, 1.71 Å from the nearest.", "guest's nearest atoms' distances, Å": {"Si": [2.26, 2.26, 2.26, 2.26], "Nb": [2.74, 2.74, 2.74, 2.74]}, "guest's Bader charge, e": -1.56, "guest's Bader volume, Å³": 18.0, "guest's moment, μB": 0.0, "relaxation volume, Å³": 25.6, "atoms around the guest (x y z from it, Å)": "Si -1.36 1.15 -1.39; Si -1.36 -1.15 1.39; Si 1.36 -1.15 -1.39; Si 1.36 1.15 1.39; Nb -1.20 2.18 1.13; Nb 1.20 -2.18 1.13; Nb -1.21 -2.18 -1.14; Nb 1.20 2.18 -1.14"}, "the highest saddle, in r²SCAN": {"on a hop in which": "an atom of Si moves 1.58 Å and an atom of Si moves 1.58 Å", "guest's nearest atoms' distances, Å": {"Si": [2.56, 2.57, 2.78, 2.8, 3.01, 3.17, 3.23, 3.3, 3.32], "Nb": [2.74, 2.74, 2.82, 2.83, 2.92]}, "guest's moment, μB": 0.0, "relaxation volume, Å³": 22.1, "atoms around the guest (x y z from it, Å)": "Si -0.03 1.35 -2.17; Si 1.15 -0.69 2.19; Nb -1.30 0.68 2.32; Nb -0.08 -1.50 -2.30; Si -2.47 1.27 0.02; Si -0.13 -2.79 0.00; Nb 2.38 -1.51 0.00; Nb -0.12 2.82 0.02; Nb -2.52 -1.47 0.01; Si 2.18 2.03 0.45; Si 2.04 -0.16 -2.42; Si 0.96 1.96 2.37; Si -2.48 -0.03 -2.17; Si -1.25 -2.16 2.19"}, "path": {"about": "Energies here are r²SCAN's with the quicker settings, over form A, which is the lowest with the final ones. These hops can be repeated without end, and each round advances the guest by 2.4 Å along [0 1 0] on average.", "forms": {"A": {"energy, eV": 0.0, "form": "The guest lies off the sites, 1.71 Å from the nearest."}, "B": {"energy, eV": 0.04, "form": "The guest is on a site of Si, 0.44 Å from its centre. An atom of Si (2.2 Å from the guest) lies off the sites, 2.2 Å from an atom of Si."}, "C": {"energy, eV": 0.25, "form": "The guest lies off the sites, 1.79 Å from the nearest."}, "D": {"energy, eV": 0.63, "form": "The guest is on a site of Si, 0.13 Å from its centre. An atom of Si (3.8 Å from the guest) lies off the sites, 2.23 Å from an atom of Si."}}, "hops": [{"from": "B", "to": "C", "in which": "an atom of Si moves 1.55 Å and the guest moves 1.45 Å", "top, eV": 0.39}, {"from": "C", "to": "B", "in which": "an atom of Si moves 1.55 Å and the guest moves 1.45 Å", "top, eV": 0.39}, {"from": "B", "to": "D", "in which": "an atom of Si moves 1.24 Å and an atom of Si moves 1.19 Å", "top, eV": 0.64}, {"from": "D", "to": "D", "in which": "an atom of Si moves 1.58 Å and an atom of Si moves 1.58 Å", "top, eV": 0.75}, {"from": "D", "to": "B", "in which": "an atom of Si moves 1.24 Å and an atom of Si moves 1.19 Å", "top, eV": 0.64}]}, "run_times": ["r²SCAN relaxation of the perfect supercell, in our DFT code (162 atoms): 75 s on 16 vCPUs (AMD EPYC).", "r²SCAN single points at the full cutoff, on the fine mesh with a search for lower electronic states, and on the coarse mesh, in our DFT code, 6 runs (162 to 163 atoms): 35 to 43 s each on one H100.", "single points in PBEsol, RPBE, optB86b-vdW, in our DFT code, 2 runs (162 to 163 atoms): 16 to 33 s each on one H100.", "relaxations of a reference crystal or molecule in each functional, in our DFT code, 8 runs (1 to 9 atoms): 4 to 49 s each on 8 vCPUs (AMD EPYC, AMD EPYC 9755, Intel Xeon).", "a search for forms and paths with the learned potential PET-OMat-S 1.0, which only proposes structures (163 atoms): 984 s on 8 vCPUs (AMD EPYC).", "a stretch of the search for the lowest path, which is many r²SCAN relaxations and elastic bands, in our DFT code (163 atoms): 448 s on one H100."]}